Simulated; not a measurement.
{"title": "Diffusion of Si through TiB₂, as an interstitial", "series": ["Guests in TiB₂, between the sites", "Si in conducting borides, oxides and phosphides, between the sites"], "method": "Plane-wave PAW DFT in our DFT code, in a neutral periodic cell of the ideal crystal, of fixed size, at 0 K, with no zero-point energy or spin–orbit coupling. The learned potential PET-OMat-S 1.0 proposed starting structures, and gives none of the values. r²SCAN relaxed them with quicker settings: a 2×2×2 k-mesh, a smearing of 0.2 eV, coarser grids, larger cores for a host's late metals, and plane waves that fade out around 390 eV. r²SCAN's energies are single points at those structures, on a 6×6×5 mesh (interpolated from a coarser one) with that cutoff at 390 eV and a search for lower electronic and magnetic states, and are extrapolated from a smearing of 0.1 eV to none. PBEsol, RPBE and optB86b-vdW gave single points on the coarse mesh, with spin only where r²SCAN has moments and with those structures stretched to each one's own lattice, and take r²SCAN's correction for the mesh. HSE06 did likewise at r²SCAN's lattice, for r²SCAN's lowest form and highest saddle alone, though a hybrid on so coarse a mesh is unreliable in a conductor.", "search": "The potential found 20 forms and tried 94 paths between them. r²SCAN then made 26 relaxations, screened the saddles that could matter by single points, and made 12 climbing-image elastic bands, from bent starts. No saddle's vibrations were calculated. The search lets the guest push out a host atom that stays near, but adds no other defect to the ideal crystal. This is diffusion through the perfect lattice, while in a real film grain boundaries are often much faster.", "definitions": "The migration barrier is the highest saddle of the lowest path found on which the guest can travel without end, over the defect's lowest form. The highest saddle over the guest's own element is the solution energy plus the barrier. The guest comes from diamond-cubic Si. A relaxation volume is by how much the defect would swell the crystal at a fixed shape (which the bulk modulus also assumes), and directions are on the conventional cell's three axes.", "known_errors": "Interstitials' barriers in compounds haven't been checked against measurements. In tests, a final mesh 1.6 times as dense moved 9 barriers by 0.01 eV on average (0.4% of their size, and 0.03 eV at most), and 21 vacancies' formation energies by 0.03 eV on average (1.4% of their size, and 0.13 eV at most). Cells of twice the size moved 14 barriers by 0.09 eV on average (3.0% of their size, and 0.39 eV at most), and 12 vacancies' formation energies by 0.07 eV on average (2.3% of their size, and 0.29 eV at most). VASP in our DFT code's place moved 7 barriers by 0.01 eV on average (0.3% of their size, and 0.02 eV at most), and 4 vacancies' formation energies by 0.01 eV on average (0.3% of their size, and 0.02 eV at most). The search can miss a lower path or form. Of 53 routes that a test searched again, twice as hard and with other potentials, 4 ended with a saddle or a resting form over 0.1 eV lower, and 2 with one that much higher, by up to 23% of the barrier. ", "host": {"name": "TiB₂", "structure": "AlB₂ type", "space_group": "P6/mmm (191)", "r²SCAN lattice constants, Å": [3.025, 3.025, 3.222], "r²SCAN bulk modulus, GPa": 263, "supercell": "192 sites, at least 12.1 Å from their images", "formation energy, eV per atom": {"r²SCAN": -1.12, "PBEsol": -1.13, "RPBE": -1.04, "optB86b-vdW": -1.1}, "r²SCAN mean Bader charges, e": {"Ti": 1.54, "B": -0.77}, "r²SCAN chemical potentials, in eV from the pure elements'": {"Ti-rich": {"Ti": 0.0, "B": -1.68}, "B-rich": {"Ti": -3.36, "B": 0.0}}}, "values": {"migration barrier, eV": {"r²SCAN": 3.18, "PBEsol": 3.1, "RPBE": 3.01, "optB86b-vdW": 3.03, "HSE06": 3.21}, "solution energy, eV": {"r²SCAN": 8.54, "PBEsol": 8.18, "RPBE": 8.12, "optB86b-vdW": 8.22}, "highest saddle over the guest's own element, eV": {"r²SCAN": 11.71, "PBEsol": 11.28, "RPBE": 11.14, "optB86b-vdW": 11.25}, "directions": "That barrier is for travel within the (0 0 1) plane or any equivalent.", "migration barrier in all three dimensions (an upper bound), eV": {"r²SCAN": 3.47, "PBEsol": 3.38, "RPBE": 3.29, "optB86b-vdW": 3.31}, "with the guest never resting on a host atom's site": {"lowest such form over the lowest of all, eV": {"r²SCAN": 2.55, "PBEsol": 2.51, "RPBE": 2.42, "optB86b-vdW": 2.42}, "migration barrier from that form, eV": {"r²SCAN": 0.63, "PBEsol": 0.59, "RPBE": 0.6, "optB86b-vdW": 0.61}}, "agreement": "r²SCAN, PBEsol, RPBE and optB86b-vdW put the migration barrier from 3.01 to 3.18 eV, a spread of 5% of r²SCAN's value."}, "rates": {"about": "Each is log₁₀ of a rate in s⁻¹, as ν exp(−E/kT) with that functional's energy. ν is 6.7 THz, the frequency in a sine-shaped well of the limiting hop's r²SCAN height, length and mass. That leaves out the entropy and the number of equivalent hops, which can add two or more decades, and an error of 0.1 eV is 0.75 decades at 400 °C.", "one interstitial's passages over the highest saddle": {"100 °C": {"r²SCAN": -30.1, "PBEsol": -29.0, "RPBE": -27.9, "optB86b-vdW": -28.1}, "400 °C": {"r²SCAN": -10.9, "PBEsol": -10.4, "RPBE": -9.7, "optB86b-vdW": -9.8}, "800 °C": {"r²SCAN": -2.1, "PBEsol": -1.7, "RPBE": -1.3, "optB86b-vdW": -1.4}}}, "the lowest form, in r²SCAN": {"form": "The guest is on a site of B, 0.04 Å from its centre. An atom of B (2.0 Å from the guest) lies off the sites, 1.7 Å from an atom of B.", "guest's nearest atoms' distances, Å": {"B": [1.9, 1.91, 1.91, 1.99], "Ti": [2.42, 2.46, 2.46, 2.46]}, "guest's Bader charge, e": 1.53, "guest's Bader volume, Å³": 7.0, "guest's moment, μB": 0.0, "relaxation volume, Å³": 18.2, "atoms around the guest (x y z from it, Å)": "B 0.00 1.90 0.02; B -1.66 -0.94 0.05; B 1.66 -0.94 0.05; B 0.00 1.14 -1.63; Ti 0.00 -1.80 -1.61; Ti -1.56 0.89 1.68; Ti 1.56 0.89 1.68; Ti 0.00 -1.80 1.68; Ti -1.88 0.87 -1.58; Ti 1.88 0.86 -1.58; B -1.53 -2.65 0.04; B 1.53 -2.65 0.04; B 1.57 2.65 0.08; B -1.57 2.65 0.08; B -3.11 -0.01 0.10; B 3.11 -0.01 0.10; B 0.00 0.02 -3.13; B 0.00 0.00 3.26; B 0.00 -3.50 0.04"}, "the highest saddle, in r²SCAN": {"on a hop in which": "the guest moves 1.51 Å", "guest's nearest atoms' distances, Å": {"B": [1.92, 1.92, 2.24, 2.24, 2.27, 2.27], "Ti": [2.04, 2.19, 2.2]}, "guest's Bader charge, e": 1.04, "guest's Bader volume, Å³": 7.8, "guest's moment, μB": 0.0, "relaxation volume, Å³": 19.0, "atoms around the guest (x y z from it, Å)": "B 0.00 0.42 -1.87; B 0.00 0.42 1.88; Ti 0.00 -2.04 0.02; Ti -1.66 1.43 0.02; Ti 1.67 1.43 0.01; B -1.48 -0.54 -1.59; B 1.49 -0.54 -1.59; B -1.49 -0.54 1.62; B 1.49 -0.54 1.62; B 0.00 2.16 -1.66; B 0.00 2.16 1.69; B -1.51 -2.32 -1.64; B 1.51 -2.32 -1.64; B -1.51 -2.33 1.67; B 1.52 -2.33 1.68; Ti -3.00 -1.42 0.02; Ti 3.01 -1.42 0.02; B -3.02 0.34 -1.60; B 3.02 0.34 -1.60; B -3.01 0.34 1.63; B 3.02 0.34 1.63"}, "path": {"about": "Energies here are r²SCAN's with the quicker settings, over form A, which is the lowest with the final ones. These hops can be repeated without end, and each round advances the guest by 1.51 Å along [1 0 0] on average.", "forms": {"A": {"energy, eV": 0.0, "form": "The guest is on a site of B, 0.04 Å from its centre. An atom of B (2.0 Å from the guest) lies off the sites, 1.7 Å from an atom of B."}, "B": {"energy, eV": 2.55, "form": "The guest lies off the sites, 1.51 Å from the nearest."}}, "hops": [{"from": "B", "to": "B", "in which": "the guest moves 1.51 Å", "top, eV": 3.13}]}, "run_times": ["r²SCAN relaxation of the perfect supercell, in our DFT code (192 atoms): 76 s on 16 vCPUs (AMD EPYC).", "r²SCAN single points at the full cutoff, on the fine mesh with a search for lower electronic states, and on the coarse mesh, in our DFT code, 6 runs (192 to 193 atoms): 602 to 1,520 s each on 16 vCPUs (AMD EPYC, Intel Xeon).", "single points in PBEsol, RPBE, optB86b-vdW, in our DFT code, 2 runs (192 to 193 atoms): 170 to 1,424 s each on 8 vCPUs (AMD EPYC).", "relaxations of a reference crystal or molecule in each functional, in our DFT code, 8 runs (2 to 36 atoms): 5 to 49 s each on 8 vCPUs (AMD EPYC).", "a search for forms and paths with the learned potential PET-OMat-S 1.0, which only proposes structures (193 atoms): 2,558 s on 8 vCPUs (AMD EPYC).", "a stretch of the search for the lowest path, which is many r²SCAN relaxations and elastic bands, in our DFT code, 5 runs (193 atoms): 2,180 to 4,672 s each on 16 vCPUs (AMD EPYC, Intel Xeon).", "single points in HSE06, in our DFT code (193 atoms): 51 s on one H100."]}